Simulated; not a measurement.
{"formula": "V3Pd5", "space_group": "Cmmm", "property": "orbital make-up of the electronic states", "method": {"name": "r²SCAN, with Löwdin's projections of the states", "program": "our DFT code", "known_error": "In our tests on 61 crystals, our DFT code and VASP agreed within 0.05 eV on a centre and 1 point on a share nine times in ten, but another choice of orbitals often changes a share by 10 to 60% of itself, and typically moves a centre by 0.1 eV, or by 0.3 for an early metal's d and 0.7 for a metal's p."}, "notes": ["Our DFT code projects the states on free atoms' orbitals, made orthogonal by Löwdin's method, and our own script averages over energy, so counts and shares are approximate.", "A shell's centre is the mean energy of the middle 80% of its filled states, over all its element's atoms, and its marks are the means around their 10% and 90% points. Its count includes its share of the bonds, so a formally empty shell has one too.", "Energies are from the Fermi level, and states are counted down to −12 eV, or −17 for V 3d. A shell may have gaps between its marks, so its centre is a mean and needn't be a level. Weight in a distant band can pull a mark far out, and the centre too.", "Densities of states are of both spins, and are converged to about 5%, except beside narrow peaks and in dips. Those at the Fermi level are averaged over about 0.1 eV, so beside a steep edge they take in its tail.", "The rest of the states lies in shells that aren't named, such as most elements' outer s, or in no orbital, as between the atoms. Most metals' empty p shells aren't projected on, so their neighbours' counts and shares take in part of that weight.", "The remaining notes are on the crystal's structure and ground state.", "r²SCAN can give a metal moments that are too large, or that the real one lacks, and can choose the wrong order.", "r²SCAN's large moments on V made several metals' volumes over 5% too large in our tests."], "values": {"filled_shells": {"V 3d": {"electrons_per_atom": 3.7, "centre_eV": -1.76, "lower_mark_eV": -4.6, "upper_mark_eV": -0.2}, "Pd 4d": {"electrons_per_atom": 9.3, "centre_eV": -3.47, "lower_mark_eV": -5.1, "upper_mark_eV": -1.5}}, "states_at_the_fermi_level_per_eV_per_atom": 0.99, "mean_states_per_eV_per_atom_in_ranges_from_the_fermi_level": {"−1.5 to 0 eV": 0.95, "−0.3 to 0 eV": 1.01, "0 to 0.3 eV": 0.88, "0 to 1.5 eV": 0.84}, "shares_at_the_fermi_level_percent": {"V 3d": 61, "Pd 4d": 27, "the rest": 11}, "states_at_the_fermi_level_per_eV_per_atom_of_its_element": {"V 3d": 1.62, "Pd 4d": 0.43}}, "structure": {"cell": {"a": 7.874, "b": 7.723, "c": 3.852}, "sites": [["V", "2a", 0, 0, 0], ["V", "4h", 0.2616, 0, 0.5], ["Pd", "2b", 0.5, 0, 0], ["Pd", "4e", 0.25, 0.25, 0], ["Pd", "4j", 0, 0.2357, 0.5]], "relaxed_in": "r²SCAN", "starting_structure": "a guess, made by putting other elements into another crystal's structure, and relaxing or resizing it with learned potentials"}, "ground_state": {"method": "r²SCAN", "program": "our DFT code", "energy_above_hull_meV_per_atom": 51, "magnetic_order": "antiferromagnetic"}, "notes_on_the_results": {"notes": ["Within 1.5 eV of the Fermi level the density of states, per eV and atom and averaged over about 0.1 eV, is highest (1.18) at −0.45 eV. Within 1.5 eV of the Fermi level it is lowest (0.71) at +0.55 eV."]}, "run_times": {"this_property": ["Our DFT code, r²SCAN single point with density of states (16 atoms, 245 k-points, 1,296-point k-mesh for the density of states, spin-polarised): 4.1 min on 16 vCPUs (Intel Xeon)."]}}